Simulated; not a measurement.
{"reaction": "Si(CH3)3(N(CH3)2) + Si(OH)(CH3)(OSiH3)2 → Si(CH3)(OSiH3)2(OSi(CH3)3) + HN(CH3)2", "site": "Si(OH)(CH3)(OSiH3)2 stands for a silanol beside a methyl. The surface is a low-k SiOCH.", "what": "Exchange. It breaks Si–N and H–O, and makes Si–O and H–N.", "about": "In area-selective deposition, unwanted growth often starts at a few sites or flaws of the surface that should stay bare. This is one first reaction at such a site, of a precursor, a fragment of one, an inhibitor, a co-reactant or a by-product. The second reactant is a small molecule that stands for one site of a surface, and its other groups only cap the bonds that would go on into the solid. It's free in the gas, so it lacks the solid's stiffness, crowding and neighbouring sites, and a cap that bends round and binds can set a value or a trend. Each molecule is taken as a monomer, though some dimerise, as many of Al's do. The entropies and rates are those of two free molecules, so they don't give a chance of sticking to a surface. The reaction was listed by rule, so the same pair may react faster in another way, and its molecules may never have been made. A complex may be held by a cap, and needn't be the lowest. Formulas show which atoms were joined at the start, and no multiple bonds.", "method": {"program": "PySCF 2.15.1, in Gaussian basis sets with density fitting. Elements beyond Kr have scalar-relativistic core potentials, and lighter ones no relativity.", "search": "The learned potential OrbMol-v2 searched each molecule's shapes, conformers and spins. It sought the path from random guesses with the bonds half made, and by drawing the free molecules together, and followed each saddle down on both sides. Isomers of one complex are taken to interconvert freely.", "structures": "The lowest few forms of each molecule and the lowest path's saddles were relaxed in ωB97X-D3(BJ), in def2-TZVP with def2-SVP on C and H. So were that path's intermediates, and the reactants' complex and the deepest one where the potential binds them by over 34 kJ/mol, in one whole spin. That functional also gave the harmonic vibrations (by finite differences), the dipoles, the Mayer bond orders and the Hirshfeld charges, whose free atoms are spherical, spin-restricted Hartree–Fock ones.", "energies": "Single points on those structures in def2-TZVPD, with no counterpoise correction. ωB97M-V is the main method, and each molecule has the spin that is lowest in it. Open shells are unrestricted, and so is a singlet saddle, pair's complex or molecule with a partly filled d shell, where ωB97X-D3(BJ) finds that lower. Those states were tested for stability only in that functional, from which the others start. The d⁰ molecules of Cr, Ru and Os were tested too, unless a doubt says otherwise, but are taken as open shells only where all four functionals prefer that by 8 kJ/mol or more, since exact exchange favours it. Other singlet molecules are restricted and untested. r²SCAN has no exact exchange, and usually puts barriers too low. Spin–orbit coupling is left out, but for the levels of free O, OH and halogen atoms, which are from separate first-order PBE0 runs in our DFT code.", "thermal_terms": "Ideal gases at 1 bar, of rigid rotors with unscaled harmonic vibrations, each in one conformer. The entropy of modes under about 100 cm⁻¹ is damped by Grimme's formula. All the methods share these terms.", "rates": "Transition-state theory from the free reactants over each saddle, with Eckart's tunnelling. That is in series with their meeting, as hard spheres 5 Å across, and with the products' parting, by detailed balance with such a meeting (or for a single product, with its falling apart at kT/h). They're forward rates, in the limit of high pressure, with any complex in a steady state. An error of 10 kJ/mol changes one eightfold at 300 °C. The shared entropies' error can be tenfold too, and isn't in the spread."}, "known_errors": ["Against measurements on small molecules, ωB97M-V missed three of our five marks. Its reaction enthalpies are off by 7 kJ/mol on average (8%) in 27 cases with no transition metal, which passed, and by 20 (24%) in 14 with one, which missed. Its 16 rates of abstraction are off threefold on average, which passed. Its 12 other rates are off twentyfold, and their changes between like cases by 106%, which missed. The worst are its only two of transition metals: Ti(NMe2)4 with NH3 is ten million times too slow, for no known reason, and Fe(CO)4 with H2, which changes spin, 20,000 times too fast. Its 20 activation energies are off by 7 kJ/mol (42%), which missed. In that order CCSD(T), which lacks that Ti case, is off by 6%, 16%, elevenfold, eightfold and 21%. Four more cases have no calculated rate. Nearly all the rates are of silanes and germanes, and none is of Mo, W, Ru, Rh or Ir, nor of an exchange between centres, a silylation, an addition to an oxo or a transfer of O.", "In 47 random cases with a rate, most of them small, a separate search from other random starts gave one over ten times higher in 1 (2%), by 300,000 times, and over ten times lower in 2.", "DFT refines only the potential's lowest saddle for a stage, unless that fails. ", "No site's model was checked against a measurement on a surface. So a small difference between two sites may be chance."], "molecules": {"Si(CH3)3(N(CH3)2)": {"spin": "singlet", "reacting_bonds": ["Si–N 1.74 Å, order 1.07"], "charges_e": ["Si +0.41"], "dipole_D": 0.31, "symmetry_number": 1}, "Si(OH)(CH3)(OSiH3)2": {"spin": "singlet", "reacting_bonds": ["H–O 0.96 Å, order 0.93"], "dipole_D": 0.54, "symmetry_number": 1}, "Si(CH3)(OSiH3)2(OSi(CH3)3)": {"spin": "singlet", "reacting_bonds": ["Si–O 1.66 Å, order 1.05"], "charges_e": ["Si +0.46"], "dipole_D": 1.05, "symmetry_number": 1}, "HN(CH3)2": {"spin": "singlet", "reacting_bonds": ["H–N 1.01 Å, order 0.98"], "dipole_D": 1.07, "symmetry_number": 1}}, "reaction_enthalpy_at_298_K_kJ_mol": {"ωB97M-V": -76.2, "PW6B95-D3(BJ)": -82.1, "PBE0-D3(BJ)": -75.3, "r²SCAN-D4": -77.7, "range": "6.8 kJ/mol, 9% of their mean size", "signs": "agree"}, "of_which_zero_point_kJ_mol": 5.6, "reaction_entropy_at_298_K_J_mol_K": -29.8, "ωB97M-V_reaction_free_energy_at_1_bar_kJ_mol": {"100 °C": -64.9, "200 °C": -61.6, "300 °C": -58.2, "400 °C": -54.6}, "paths": [{"whole_spin": "singlet", "tries": 224, "path": "The lowest found. A lower one may exist.", "stages": [{"saddle_between": "the reactants' complex and the products' complex, by descents on the potential, whose saddle is like this one", "imaginary_mode_cm-1": "107i", "enthalpy_over_the_free_reactants_at_298_K_kJ_mol": {"ωB97M-V": 23.3, "PW6B95-D3(BJ)": 23.7, "PBE0-D3(BJ)": 23.4, "r²SCAN-D4": 23.7, "range": "0.4 kJ/mol, 2% of their mean size", "signs": "agree"}, "of_which_zero_point_kJ_mol": 13.4, "entropy_at_298_K_J_mol_K": -233.3, "parting": ["Si–N 1.90 Å, order 0.76", "H–O 1.61 Å, order 0.14"], "forming": ["Si–O 2.31 Å, order 0.28", "H–N 1.05 Å, order 0.82"], "charge_on_the_first_reactants_atoms_e": 0.37, "structure_Å": "C 0.00 0.00 0.00; H 0.61 0.65 0.64; H 0.47 -0.09 -0.99; H -0.07 -0.99 0.47; N -1.35 0.58 -0.14; C -2.27 -0.31 -0.88; H -2.34 -1.28 -0.37; H -3.26 0.15 -0.92; H -1.89 -0.46 -1.90; Si -1.37 2.39 -0.71; C -3.08 3.08 -0.97; H -3.26 3.35 -2.02; H -3.86 2.37 -0.65; H -3.21 3.97 -0.34; C -0.05 3.45 0.07; H 0.69 3.80 -0.67; H -0.53 4.32 0.53; H 0.48 2.93 0.88; C -0.73 2.10 -2.48; H -1.40 1.49 -3.10; H -0.65 3.09 -2.97; H 0.28 1.66 -2.52; C -2.99 4.62 2.91; H -2.06 5.18 2.73; H -3.72 4.91 2.15; H -3.38 4.91 3.90; Si -2.68 2.79 2.84; O -2.10 2.22 1.47; H -1.74 0.80 0.81; O -4.11 2.02 3.19; Si -4.67 0.72 2.38; H -3.64 -0.36 2.25; H -5.83 0.16 3.12; H -5.12 1.06 1.00; O -1.63 2.40 4.07; Si -0.39 1.35 3.93; H -0.81 0.06 3.32; H 0.71 1.89 3.09; H 0.16 1.08 5.28"}], "lowest_complexes_found": [{"what": "the reactants' complex", "enthalpy_over_the_free_reactants_at_298_K_kJ_mol": {"ωB97M-V": -48.0, "PW6B95-D3(BJ)": -44.7, "PBE0-D3(BJ)": -52.3, "r²SCAN-D4": -50.9, "range": "7.6 kJ/mol, 16% of their mean size", "signs": "agree"}, "entropy_at_298_K_J_mol_K": -199.4, "parting": ["Si–N 1.76 Å, order 0.92", "H–O 1.00 Å, order 0.84"], "forming": ["Si–O 3.79 Å, order 0.00", "H–N 1.77 Å, order 0.11"], "charge_on_the_first_reactants_atoms_e": 0.14}]}], "rates": {"°C": [100, 200, 300, 400], "log10_rate_constant_cm3_per_molecule_and_s": {"ωB97M-V": [-21.9, -21.1, -20.6, -20.2], "PW6B95-D3(BJ)": [-22.0, -21.2, -20.6, -20.2], "PBE0-D3(BJ)": [-21.9, -21.1, -20.6, -20.2], "r²SCAN-D4": [-22.0, -21.2, -20.6, -20.2], "range": [0.1, 0.1, 0.0, 0.0]}, "ωB97M-V_log10_chance_per_collision": [-12.4, -11.6, -11.1, -10.8], "ωB97M-V_limited_at_300_°C_by": "a saddle", "ωB97M-V_tunnelling_factor_at_the_highest_saddle": [1.0, 1.0, 1.0, 1.0]}, "doubts": ["Some of these results are doubtful; see the notes after them."], "notes_on_the_results": {"doubts": ["On the potential the singlet saddle's descent towards the products stops in a strained form, about 76 kJ/mol over them. The way between the two wasn't sought, so the barrier may be higher."]}, "run_times": ["search over shapes, conformers and spins, with the learned potential OrbMol-v2, 3 runs (10 to 22 atoms): 25 to 109 s each on 4 vCPUs (AMD EPYC).", "ωB97X-D3(BJ) relaxations and vibrations, and single points in four functionals, in PySCF, 2 runs (17 to 22 atoms): 660 to 1,464 s each on 8 vCPUs (AMD EPYC).", "search over shapes, conformers and spins, with the learned potential OrbMol-v2 (29 atoms): 266 s on 16 vCPUs (AMD EPYC).", "ωB97X-D3(BJ) relaxations and vibrations, and single points in four functionals, in PySCF (29 atoms): 3,114 s on 16 vCPUs (AMD EPYC).", "ωB97X-D3(BJ) relaxations and vibrations, and single points in four functionals, in PySCF (10 atoms): 95 s on 4 vCPUs (AMD EPYC).", "search for a reaction's path, with the learned potential OrbMol-v2, 2 runs (39 atoms): 2,105 to 2,531 s each on 16 vCPUs (AMD EPYC).", "ωB97X-D3(BJ) saddle search and vibrations, and single points in four functionals, in PySCF (39 atoms): 4,758 s on 32 vCPUs (AMD EPYC).", "ωB97X-D3(BJ) relaxation of a complex, its vibrations, and single points in four functionals, in PySCF (39 atoms): 5,054 s on 32 vCPUs (AMD EPYC)."]}